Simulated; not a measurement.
{"formula": "Ca2Si9B36C", "space_group": "Cm", "property": "Bader charges", "method": {"name": "r²SCAN, with Bader's analysis of the density", "program": "our DFT code", "known_error": "In our tests on over 100 crystals, our DFT code's and VASP's mean charges of an element differed by 0.01 e in the median, and by about 0.3 e at most, in perchlorates, where our DFT code's match a calculation with all the electrons."}, "notes": ["Sites are numbered by element in the order of the structure's list, and are given only where an element's atoms differ by 0.05 e or more.", "A Bader charge is not an oxidation state: in a salt it's usually smaller, and in an alloy it also counts how the atoms share the space.", "Our own script averages the atoms' charges, and gives any maximum of the density on a bond between two like atoms of a non-metal or metalloid to those atoms.", "Electrons between the atoms, as in an electride, count as an atom's unless the density has a maximum there."], "caution": "The crystal's structure or ground state is in some doubt; see the notes after the results.", "structure": {"cell": {"a": 12.484, "b": 10.083, "c": 8.013, "beta": 105.21}, "sites": [["Ca", "4b", -0.0003, 0.2507, 0.0001], ["Si", "2a", 0.0123, 0, 0.8413], ["Si", "2a", 0.1797, 0, 0.071], ["Si", "2a", 0.3216, 0, 0.9285], ["Si", "2a", 0.4866, 0, 0.1627], ["Si", "2a", 0.7066, 0, 0.5454], ["Si", "4b", 0.2108, 0.1933, 0.2467], ["Si", "4b", 0.2871, 0.1941, 0.7553], ["B", "2a", 0.6274, 0, 0.0666], ["B", "2a", 0.7433, 0, 0.7999], ["B", "2a", 0.7664, 0, 0.2238], ["B", "2a", 0.8753, 0, 0.9453], ["B", "4b", 0.0096, 0.1518, 0.6739], ["B", "4b", 0.037, 0.084, 0.4781], ["B", "4b", 0.0524, 0.3228, 0.6992], ["B", "4b", 0.0892, 0.2145, 0.375], ["B", "4b", 0.0952, 0.3537, 0.507], ["B", "4b", 0.1289, 0.2002, 0.6075], ["B", "4b", 0.1409, 0.4097, 0.8757], ["B", "4b", 0.2168, 0.3572, 0.0907], ["B", "4b", 0.2844, 0.3552, 0.92], ["B", "4b", 0.3608, 0.4097, 0.1295], ["B", "4b", 0.3676, 0.2062, 0.3942], ["B", "4b", 0.3971, 0.3687, 0.4848], ["B", "4b", 0.4066, 0.2203, 0.6238], ["B", "4b", 0.4458, 0.3252, 0.3002], ["B", "4b", 0.4607, 0.0863, 0.5212], ["B", "4b", 0.4848, 0.1558, 0.324], ["C", "2a", 0.816, 0, 0.4347]], "relaxed_in": "r²SCAN", "starting_structure": "a guess, made by putting other elements into another crystal's structure, and relaxing or resizing it with learned potentials"}, "values": {"mean_charges_e": {"Ca": 1.44, "Si": 1.18, "B": -0.31, "C": -2.41}, "charges_of_unlike_sites_e": {"Si1": 1.38, "Si2": -0.35, "Si3": -0.37, "Si4": 1.38, "Si5": 2.41, "Si6": 1.55, "Si7": 1.55, "B1": -0.62, "B2": -0.7, "B3": 0.61, "B4": -0.58, "B5": -0.71, "B6": 0.09, "B7": -0.02, "B8": -0.55, "B9": -0.69, "B10": -0.54, "B11": -0.02, "B12": -0.62, "B13": -0.57, "B14": -0.06, "B15": -0.6, "B16": 0.56, "B17": -0.59, "B18": -0.05, "B19": 0.14, "B20": -0.66}, "mean_basin_volumes_Å3": {"Ca": 11.9, "Si": 13.2, "B": 9.2, "C": 14.7}}, "ground_state": {"method": "r²SCAN", "program": "our DFT code", "energy_above_hull_meV_per_atom": 21, "magnetic_order": "none"}, "notes_on_the_results": {"notes": ["The remaining notes are on the crystal's structure and ground state.", "The ground state's Fermi level lies about 0.3 eV below a gap of about 2.2 eV, with 2 holes between them for every 48 atoms. A functional without exact exchange, or a high symmetry, can spread out a carrier that the real crystal traps."]}, "run_times": {"this_property": ["Our DFT code, r²SCAN single point with Bader charges (48 atoms, 192 k-points): 76 s on 16 vCPUs (AMD EPYC)."]}}